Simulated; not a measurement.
{"material": "P6/mmm YCu₅(10-10) on Fm-3m BaO(100)", "family": "metals on semiconductors and insulators", "design": {"substrate": "BaO", "film": "YCu5", "fit": 1}, "method": "One abrupt interface between two stoichiometric slabs in vacuum, at 0 K, with the film strained to the substrate. Indices are on the axes of each space group's standard setting. Each crystal was relaxed beforehand in r²SCAN+rVV10 in VASP. The learned potential PET-MAD ranked its faces and endings, and with D3 chose the arrangement, and but for magnetic metals and some other magnets set the film's thinning and inner displacements and each slab's far face, which DFT holds as they are. r²SCAN+rVV10 in our DFT code (PAW, 480 eV, dipole correction) relaxed up to 6 Å on each side of the interface, and the same atoms of each slab alone, for up to three pairs of endings. The values are those of the pair with the highest work of separation less the cost of its two cuts, which is the potential's less what the bare slabs gain in DFT. Band edges are those of the unstrained bulk crystals in HSE06, plus any spin–orbit shift from r²SCAN in VASP, lined up by the atoms' potentials in each slab's middle, and followed to the interface along any field there.", "check_against_measurements": {"summary": "The barriers were compared with published measurements on 249 pairs, whatever face was measured and with a pair's two barriers related by its measured gap, and were 0.45 eV off for electrons and 0.53 for holes (root mean square), with the largest misses on wide gaps. Their differences between two substrates under one metal beat predicting none, though for electrons only narrowly without the gaps of over 5 eV, but those between two metals on one substrate didn't: they were 0.44 eV off against 0.38, though 70% of those measured at 0.2 eV or more had the right sign. The works were compared with those of 62 pairs, mostly from liquid drops on ceramics or glass and then raised by 28% (the median by which the solid metals' calculated surface energies exceed their liquids' measured surface tensions), and were 0.76 J/m² too high on average, most of all on nitrides, SiC and diamond, and their differences were worse than predicting none (1.04 against 0.54 J/m²). The dipole is unchecked. Where two metals' barriers were calculated to differ by 0.65 eV or more, the measured difference was typically a third of that, so a ranking of metals is the calculation's, and may not hold in real contacts. The 25 electron barriers that were calculated at 0.6 eV or less, with 1.5 eV or more for holes, were 0.5 eV too low on average. About a fifth of the library was added after this comparison: most of its magnets, ordered alloys and semimetals, every crystal of over 24 atoms, and those with Pr, Nd or a noble gas. Eleven electron barriers with those metals, seven of them Cr's, were then 0.77 eV off, or 0.43 without Cr on BN, which was 2.2 eV too low. Three more were stopped unfinished.", "properties": {"electron barrier": {"bar": "missed, with an error in a change of substrate of 0.63 eV, against a bar of 0.40 and 1.31 for predicting no change", "least_change_taken_as_resolved": "0.65 eV"}, "hole barrier": {"bar": "missed, with an error in a change of substrate of 0.80 eV, against a bar of 0.40 and 1.71 for predicting no change", "least_change_taken_as_resolved": "0.8 eV"}}, "failed": {"a barrier's change between two metals on one substrate": "an error of 0.44 eV, against a bar of 0.40 and 0.38 for predicting no change", "work of separation": "an error in a change of 1.04 J/m², against a bar of 0.45 and 0.54 for predicting no change"}}, "known_limit": "Against measurements of liquid metals on crystals with a gap, this method's works of separation did worse than predicting no change. They are those of ideal, clean faces, and can be many times the measured ones, above all on diamond, SiC and nitrides. Our DFT code often warns that a k-mesh, which is shifted off Γ, lacks the crystal's symmetry. For 107 bulk crystals with that warning, the HSE06 gaps were within 0.1 eV of VASP's. Its effect on the slabs is untested.", "warnings": ["Nothing tests how far the two crystals would react in time, or whether this interface could be grown. Other faces, endings or oxygen contents can give very different values."], "substrate": {"formula": "BaO", "space_group": "Fm-3m", "lattice_lengths_A": [5.516, 5.516, 5.516], "face": "(100)", "cells_in_the_ending": 1, "outer_planes_before_relaxing": "BaO, BaO at 2.8 Å", "on_the_relaxed_bare_face": "each element's outermost atom lies at a depth of 0.0 Å for Ba and 0.1 Å for O", "hse06_gap_eV": 3.23, "r2scan_rvv10_gap_without_spin_orbit_coupling_eV": 2.27, "spin_orbit_coupling_included": true, "bare_ionisation_energy_eV": 4.07, "bare_electron_affinity_eV": 0.84}, "film": {"formula": "YCu5", "space_group": "P6/mmm", "lattice_lengths_A": [4.995, 4.995, 4.01], "face": "(10-10)", "cells_in_the_ending": 1, "outer_planes_before_relaxing": "Cu, Cu₂ at 0.7 Å, Cu at 1.4 Å, YCu at 2.9 Å", "on_the_relaxed_bare_face": "each element's outermost atom lies at a depth of 0.0 Å for Cu and 2.7 Å for Y", "note": "The lattice lengths are the unstrained crystal's, and the bare levels the strained film's.", "bare_work_function_eV": 4.36}, "fit": "3 cells of YCu₅(10-10) on 4 of BaO(100), with [0001] along [011], in 60.9 Å² and 110 atoms; the film is strained by +4.1% and −2.7% in the plane and −0.4% along its normal", "values": {"electron_barrier_eV": 1.0, "hole_barrier_eV": 2.23, "work_of_separation_J_per_m2": 1.16, "shortest_distance_across_A": 1.95, "interface_dipole_eV": 2.52}, "standard_errors": {"work_of_separation_J_per_m2": 0.02, "electron_barrier_eV": 0.48, "hole_barrier_eV": 0.48, "interface_dipole_eV": 0.02, "shortest_distance_across_A": 0.1}, "definitions": {"electron_barrier_eV": "The substrate's conduction edge less the Fermi level.", "hole_barrier_eV": "The Fermi level less the substrate's valence edge.", "work_of_separation_J_per_m2": "The energy to part the interface into two relaxed slabs, with the film still strained.", "shortest_distance_across_A": "The shortest distance between an atom of the substrate and one of the film.", "interface_dipole_eV": "How far joining raises the film's levels against the substrate's, from where a common vacuum level puts them.", "standard_errors": "Rough allowances for tied endings, a field in a slab, charge in r²SCAN's bands or a semimetal's gap on the k-mesh. They aren't statistical, and leave out the method's own error."}, "search": ["the learned potential PET-MAD, with D3's dispersion, relaxed 32 placings of 2 pairs of endings, and has a work of separation of 1.36 J/m² for this one", "BaO ends, before relaxing and in one cell of its face, in BaO, BaO at 2.8 Å", "YCu₅ ends, before relaxing and in one cell of its face, in Cu, Cu₂ at 0.7 Å, Cu at 1.4 Å, YCu at 2.9 Å"], "other_endings": ["in the same DFT with YCu₅ ending in YCu, Cu at 1.4 Å, Cu₂ at 2.2 Å, Cu at 2.9 Å, which ranks 0.03 J/m² behind: electron barrier 0.03 eV, hole barrier 3.20 eV, dipole +2.56 eV and work of separation 1.11 J/m², with a bare work function of 3.43 eV for YCu₅ and Y–O nearest across (its joined cell's furthest atom, of O, moved 0.77 Å; less sure, for charge in r²SCAN's own bands)", "another pair of endings ties with the first, in this ranking or in the potential's alone, so its values could have come first"], "bonding": "shortest distance across 1.95 Å (Cu–O, the film's atom first); contacts within 1.17 times their covalent radii and 0.7 Å of both atoms' shortest: Cu–O 4.9 per nm² at 1.95–2.01 Å, Cu–Ba 13.1 per nm² at 3.14–3.87 Å", "structure": {"cell_A": [[3.901, 0.0, 0.0], [0.0, 15.603, 0.0], [0.0, 0.0, 43.2]], "symbols": "Ba O Ba O Ba O Ba O Ba O Ba O Ba O Ba O Ba O Ba O Ba O Ba O Ba O Ba O Ba O Ba O Ba O Ba O Ba O Ba O Ba O Ba O Ba O Ba O Ba O Ba O Ba O Ba O Y Cu Cu Cu Cu Cu Y Cu Cu Cu Cu Cu Y Cu Cu Cu Cu Cu Y Cu Cu Cu Cu Cu Y Cu Cu Cu Cu Cu Y Cu Cu Cu Cu Cu Y Cu Cu Cu Cu Cu Y Cu Cu Cu Cu Cu Y Cu Cu Cu Cu Cu", "substrate_atoms": 56, "positions_from_the_learned_potential_A": [[3.9, 3.9, 6.57], [1.95, 1.94, 6.71], [1.95, 1.95, 9.3], [3.89, 3.9, 9.24], [-0.0, 3.9, 12.08], [1.95, 1.95, 12.08], [1.95, 1.95, 14.84], [-0.0, 3.9, 14.84], [-0.0, 3.9, 17.59], [1.95, 1.95, 17.59], [1.94, 1.95, 20.48], [0.0, 3.9, 20.52], [0.01, 15.5, 23.24], [1.96, 1.95, 23.18], [3.9, 7.8, 6.57], [1.95, 5.84, 6.71], [1.95, 5.85, 9.3], [3.89, 7.81, 9.24], [-0.0, 7.8, 12.08], [1.95, 5.85, 12.08], [1.95, 5.85, 14.84], [-0.0, 7.8, 14.84], [-0.0, 7.8, 17.59], [1.95, 5.85, 17.59], [1.95, 5.85, 20.4], [3.9, 7.76, 20.34], [0.01, 4.0, 23.24], [1.96, 5.98, 23.11], [3.9, 11.7, 6.57], [1.95, 9.74, 6.71], [1.95, 9.76, 9.3], [3.89, 11.71, 9.24], [-0.0, 11.7, 12.08], [1.95, 9.75, 12.08], [1.95, 9.75, 14.84], [-0.0, 11.7, 14.84], [-0.0, 11.7, 17.59], [1.95, 9.75, 17.59], [1.95, 9.75, 20.23], [0.01, 11.75, 20.34], [3.9, 7.99, 23.01], [1.96, 9.75, 22.75], [3.9, 15.6, 6.57], [1.95, 13.64, 6.71], [1.95, 13.66, 9.3], [3.89, 0.0, 9.24], [0.0, -0.0, 12.08], [1.95, 13.65, 12.08], [1.95, 13.65, 14.84], [0.0, -0.0, 14.84], [-0.0, 0.0, 17.59], [1.95, 13.65, 17.59], [1.96, 13.65, 20.39], [0.01, 0.0, 20.52], [0.01, 11.52, 23.01], [1.96, 13.53, 23.12], [1.96, 12.36, 36.55], [0.01, 14.96, 36.63], [1.96, 14.96, 35.24], [0.01, 13.65, 34.54], [0.01, 11.07, 34.54], [1.96, 12.36, 33.78], [1.96, 14.97, 32.38], [0.01, 12.36, 32.38], [1.96, 12.36, 30.98], [0.01, 11.06, 30.25], [0.01, 13.66, 30.26], [1.96, 9.76, 29.52], [1.97, 12.36, 28.04], [0.01, 14.99, 28.18], [1.96, 15.04, 26.61], [0.01, 13.66, 26.22], [0.02, 11.26, 26.15], [1.96, 13.03, 25.02], [1.96, 7.16, 36.55], [0.01, 9.76, 36.63], [1.96, 9.76, 35.24], [0.01, 8.45, 34.54], [0.01, 5.87, 34.54], [1.96, 7.16, 33.78], [1.96, 9.77, 32.38], [0.01, 7.16, 32.38], [1.96, 7.16, 30.98], [0.01, 5.86, 30.25], [0.01, 8.46, 30.26], [1.96, 4.58, 29.55], [1.96, 7.17, 28.03], [0.01, 9.77, 28.07], [1.96, 9.77, 26.49], [0.02, 8.27, 26.15], [0.01, 5.86, 26.22], [1.95, 6.47, 25.01], [1.96, 1.96, 36.55], [0.01, 4.56, 36.63], [1.96, 4.56, 35.24], [0.01, 3.25, 34.54], [0.01, 0.67, 34.54], [1.96, 1.96, 33.78], [1.96, 4.56, 32.38], [0.01, 1.96, 32.38], [1.96, 1.96, 30.98], [0.01, 0.66, 30.25], [0.01, 3.26, 30.26], [1.96, 14.95, 29.56], [1.96, 1.96, 28.12], [0.01, 4.53, 28.18], [1.96, 4.48, 26.61], [0.01, 3.13, 26.23], [0.01, 0.78, 26.23], [1.96, 1.95, 25.16]], "relaxed_positions_A": [[3.9, 3.9, 6.57], [1.95, 1.94, 6.71], [1.95, 1.95, 9.3], [3.89, 3.9, 9.24], [0.0, 3.9, 12.08], [1.95, 1.95, 12.08], [1.95, 1.95, 14.84], [0.0, 3.9, 14.84], [0.0, 3.9, 17.59], [1.95, 1.95, 17.59], [1.95, 1.95, 20.47], [0.0, 3.89, 20.48], [0.0, 15.52, 23.24], [1.96, 1.95, 23.18], [3.9, 7.8, 6.57], [1.95, 5.84, 6.71], [1.95, 5.85, 9.3], [3.89, 7.81, 9.24], [0.0, 7.8, 12.08], [1.95, 5.85, 12.08], [1.95, 5.85, 14.84], [0.0, 7.8, 14.84], [0.0, 7.8, 17.59], [1.95, 5.85, 17.59], [1.95, 5.86, 20.39], [3.9, 7.76, 20.32], [0.0, 3.98, 23.24], [1.95, 5.98, 23.09], [3.9, 11.7, 6.57], [1.95, 9.74, 6.71], [1.95, 9.76, 9.3], [3.89, 11.71, 9.24], [0.0, 11.7, 12.08], [1.95, 9.75, 12.08], [1.95, 9.75, 14.84], [0.0, 11.7, 14.84], [0.0, 11.7, 17.59], [1.95, 9.75, 17.59], [1.95, 9.75, 20.23], [0.0, 11.75, 20.32], [3.9, 7.98, 23.04], [1.95, 9.75, 22.72], [3.9, 15.6, 6.57], [1.95, 13.64, 6.71], [1.95, 13.66, 9.3], [3.89, 0.0, 9.24], [0.0, 0.0, 12.08], [1.95, 13.65, 12.08], [1.95, 13.65, 14.84], [0.0, 0.0, 14.84], [0.0, 0.0, 17.59], [1.95, 13.65, 17.59], [1.95, 13.65, 20.39], [0.0, 0.01, 20.48], [0.0, 11.53, 23.04], [1.96, 13.52, 23.1], [1.96, 12.36, 36.63], [0.0, 14.96, 36.71], [1.96, 14.96, 35.32], [0.01, 13.65, 34.62], [0.01, 11.07, 34.62], [1.96, 12.36, 33.86], [1.96, 14.96, 32.46], [0.01, 12.36, 32.46], [1.96, 12.36, 31.06], [0.01, 11.06, 30.33], [0.01, 13.66, 30.34], [1.96, 9.76, 29.59], [1.96, 12.38, 28.1], [0.01, 14.99, 28.25], [1.96, 15.04, 26.67], [0.01, 13.66, 26.26], [0.01, 11.24, 26.19], [1.96, 13.14, 25.01], [1.96, 7.16, 36.63], [0.0, 9.76, 36.71], [1.96, 9.76, 35.32], [0.01, 8.45, 34.62], [0.01, 5.87, 34.62], [1.96, 7.16, 33.86], [1.96, 9.76, 32.46], [0.01, 7.16, 32.46], [1.96, 7.16, 31.06], [0.01, 5.86, 30.33], [0.01, 8.46, 30.34], [1.96, 4.57, 29.64], [1.96, 7.14, 28.09], [0.01, 9.76, 28.13], [1.96, 9.76, 26.57], [0.01, 8.28, 26.19], [0.01, 5.87, 26.26], [1.96, 6.36, 25.0], [1.96, 1.96, 36.63], [0.0, 4.56, 36.71], [1.96, 4.56, 35.32], [0.01, 3.25, 34.62], [0.01, 0.67, 34.62], [1.96, 1.96, 33.86], [1.96, 4.56, 32.46], [0.01, 1.96, 32.46], [1.96, 1.96, 31.06], [0.01, 0.66, 30.33], [0.01, 3.26, 30.34], [1.96, 14.95, 29.64], [1.96, 1.96, 28.17], [0.01, 4.53, 28.25], [1.96, 4.49, 26.67], [0.01, 3.14, 26.26], [0.01, 0.78, 26.26], [1.96, 1.96, 25.18]], "largest_force_eV_per_A": 0.071}, "run_times": ["structure search with the learned potential PET-MAD and D3 (110 atoms): 200 s on 16 vCPUs (AMD EPYC).", "r²SCAN+rVV10 potentials and edges of a bulk crystal in our DFT code (2 atoms): 4 s on 16 vCPUs (AMD EPYC).", "HSE06 band edges of a bulk crystal in our DFT code (2 atoms): 5 s on 16 vCPUs (AMD EPYC).", "r²SCAN+rVV10 relaxation of a slab in our DFT code, 5 runs (54 to 110 atoms): 63 to 486 s each on 16 vCPUs (AMD EPYC, Intel Xeon).", "r²SCAN+rVV10 single point of a slab in our DFT code, 5 runs (54 to 110 atoms): 37 to 333 s each on 16 vCPUs (AMD EPYC)."]}